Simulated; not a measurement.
{"formula": "CsGeH", "space_group": "P2_1/m", "property": "effective masses", "method": {"name": "r²SCAN+rVV10 without spin–orbit coupling or phonons, as the bare bands' conductivity masses, averaged over each edge's carriers at 300 K", "program": "The DFT code and BoltzTraP2 26.3.1", "known_error": "In our tests against HSE06 with spin–orbit coupling, r²SCAN's mean masses were 8% off for the electrons of 12 semiconductors and 13% off for the holes of nine, which were mostly too light."}, "notes": ["The layers lie in the ab plane.", "A carrier's mass is the harmonic mean over directions.", "The distance to the next band is the least at one k-point, among the states within 0.1 eV of the edge.", "Coordinates of k are in the reciprocal axes of the conventional cell."], "caution": "The crystal's structure or ground state is in some doubt; see the notes after the results.", "values": {"electron_mass_mₑ": 0.24, "electron_masses_by_direction_mₑ": {"along b": 0.096, "at 11° from the normal to the ab plane": 0.81, "at 11° from a": 1.3}, "electron_mass_within_layers_mₑ": 0.18, "electron_density_of_states_mass_mₑ": 0.71, "effective_density_of_conduction_states_at_300_K_per_cm3": 1.5e+19, "conduction_bottom_at": "near k = (0.12, 0, 0.29)", "distance_to_the_next_conduction_band_eV": 0.74, "hole_mass_mₑ": 1.1, "hole_masses_by_direction_mₑ": {"at 11° from a": 0.75, "along b": 0.85, "at 11° from the normal to the ab plane": 3.6}, "hole_mass_within_layers_mₑ": 0.81, "hole_density_of_states_mass_mₑ": 1.3, "effective_density_of_valence_states_at_300_K_per_cm3": 3.7e+19, "valence_top_at": "zone-boundary point k = (0.5, 0, 0)", "distance_to_the_next_valence_band_eV": 0.86}, "structure": {"cell": {"a": 5.475, "b": 4.185, "c": 7.521, "beta": 109.32}, "sites": [["Cs", "2e", 0.1659, 0.25, 0.307], ["Ge", "2e", 0.4253, 0.25, 0.89], ["H", "2e", 0.1456, 0.25, 0.9149]], "relaxed_in": "r²SCAN+rVV10", "starting_structure": "a guess, made by putting other elements into a known structure and scaling its cell"}, "ground_state": {"method": "r²SCAN+rVV10", "program": "dft", "energy_above_hull_meV_per_atom": 17, "magnetic_order": "none"}, "notes_on_the_results": {"notes": ["The remaining notes are on the crystal's structure and ground state.", "At its size, the gap in r²SCAN+rVV10 is typically 20 to 40% too narrow, by our tests, and can be under half the real one."]}, "run_times": {"this_property": ["r²SCAN+rVV10 single point with band energies, 2 runs (6 atoms, 150 k-points): 10 s (bands at 1 k-point) and 14 s (bands at 98 k-points) on 4 vCPUs (Intel Xeon).", "r²SCAN+rVV10 single point with band energies, 4 runs (6 atoms, 150 k-points): from 7 s (bands at 254 k-points) to 12 s (bands at 289 k-points) on 16 vCPUs (Intel Xeon), summing to 36 s.", "BoltzTraP2, band interpolation and Boltzmann transport (6 atoms, 2 bands, 601 irreducible k-points): 10 s on 4 vCPUs (AMD EPYC).", "Together these used 12 vCPU-minutes."]}}